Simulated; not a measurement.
{"formula": "Y2Pt3CuSn4", "space_group": "P-4m2", "property": "plasma frequency and Fermi velocity", "method": {"name": "r²SCAN", "program": "The DFT code and BoltzTraP2 26.3.1", "known_error": "In our tests on 28 metals, its plasma frequencies missed the measured ones by 13% in the median and were mostly too high, most of all in the magnets Fe and FeSn, at 1.7 and 2.6 times the measured."}, "notes": ["BoltzTraP2 interpolated the bands from 616 irreducible k-points. The sums over the Fermi surface are at 300 K, without spin–orbit coupling. The plasma frequency is Drude's, unscreened. All electrons are taken to have one mean free path λ, which isn't calculated. Correlations that make electrons heavier are left out."], "structure": {"cell": {"a": 4.402, "c": 11.043}, "sites": [["Y", "2g", 0, 0.5, 0.2332], ["Pt", "1a", 0, 0, 0], ["Pt", "2g", 0, 0.5, 0.637], ["Cu", "1b", 0.5, 0.5, 0], ["Sn", "1c", 0.5, 0.5, 0.5], ["Sn", "1d", 0, 0, 0.5], ["Sn", "2g", 0, 0.5, 0.8704]], "relaxed_in": "r²SCAN", "starting_structure": "a guess, made by putting other elements into a known structure and scaling its cell"}, "values": {"plasma_frequency_eV": 5.09, "rms_fermi_velocity_1e5_m_per_s": 7.58, "resistivity_times_mean_free_path_1e-16_ohm_m2": 14.8, "lowest_plasma_frequency_eV": 4.9, "highest_plasma_frequency_eV": 5.18, "resistivity_times_mean_free_path_along_best_axis_1e-16_ohm_m2": 14.2, "resistivity_times_mean_free_path_along_worst_axis_1e-16_ohm_m2": 16.2}, "ground_state": {"method": "r²SCAN", "program": "dft", "energy_above_hull_meV_per_atom": 98, "magnetic_order": "none"}, "notes_on_the_results": {"notes": ["The plasma frequency is 5.18 eV in the ab plane and 4.90 along c, with a root mean square of 5.09. On their own k-mesh, these sums have 0.37 states per eV and atom at the Fermi level.", "The resistivity times λ is 14.2 × 10⁻¹⁶ Ω m² in the ab plane and 16.2 along c, with a harmonic mean of 14.8."]}, "run_times": {"this_property": ["r²SCAN single point with band energies (10 atoms, 200 k-points, bands at 50 k-points): 37 s on 4 vCPUs (Intel Xeon).", "r²SCAN single point with band energies, 6 runs (10 atoms, 200 k-points): from 16 s (bands at 105 k-points) to 56 s (bands at 320 k-points) on 16 vCPUs, summing to 3.1 min.", "BoltzTraP2, band interpolation and Boltzmann transport, 4 runs (10 atoms, 6 bands): from 3 s (252 irreducible k-points) to 5 s (616 irreducible k-points) on 4 vCPUs (AMD EPYC), summing to 16 s.", "Together these used 53 vCPU-minutes."]}}